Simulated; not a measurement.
{"formula": "Pd2AuO4", "space_group": "I4_1/a", "property": "Bader charges", "method": {"name": "r²SCAN, with Bader's analysis of the density", "program": "our DFT code", "known_error": "In our tests on over 100 crystals, our DFT code's and VASP's mean charges of an element differed by 0.01 e in the median, and by about 0.3 e at most, in perchlorates, where our DFT code's match a calculation with all the electrons."}, "notes": ["A Bader charge is not an oxidation state: in a salt it's usually smaller, and in an alloy it also counts how the atoms share the space.", "Our own script averages the atoms' charges, and gives any maximum of the density on a bond between two like atoms of a non-metal or metalloid to those atoms.", "Electrons between the atoms, as in an electride, count as an atom's unless the density has a maximum there.", "The values leave out spin–orbit coupling."], "structure": {"origin_choice": 2, "cell": {"a": 5.517, "c": 11.119}, "sites": [["Pd", "8c", 0, 0, 0], ["Au", "4b", 0, 0.25, 0.625], ["O", "16f", 0.2062, 0.0408, 0.8555]], "relaxed_in": "r²SCAN", "starting_structure": "a guess, made by putting other elements into another crystal's structure, and relaxing or resizing it with learned potentials"}, "values": {"mean_charges_e": {"Pd": 1.07, "Au": 1.27, "O": -0.85}, "mean_basin_volumes_Å3": {"Pd": 13.3, "Au": 16.1, "O": 10.5}}, "ground_state": {"method": "r²SCAN", "program": "our DFT code", "energy_above_hull_meV_per_atom": 0, "magnetic_order": "none"}, "run_times": {"this_property": ["Our DFT code, r²SCAN single point with Bader charges (14 atoms, 600 k-points): 11 s on 16 vCPUs (AMD EPYC)."]}}